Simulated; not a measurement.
{"property": "how strain changes a point defect's energies", "host": "monoclinic HfO2", "formula": "HfO2", "defect": "La on a site of Hf paired with a vacancy of O", "symbol": "La_Hf–v_O", "method": "Plane-wave PAW DFT, in a supercell of 144 sites with one k-point away from Γ, Gaussian smearing of 0.01 eV and no symmetry, at 0 K and without vibrations, dispersion or spin–orbit coupling. Each charge starts from its own lowest site, structure and spin, which a search of many sites, rebonded shapes and random moves had found in r²SCAN and HSE06, without strain and with an older build. HSE06 relaxed the atoms to 0.005 eV/Å without strain, and to 0.01 at each strain of the series. DD-r²SCAN and r²SCAN each moved the atoms again, without strain. Each method has its own lattice and elastic constants, and its cutoff's middle is 510 eV in HSE06, 570 eV in DD-r²SCAN and 570 eV in r²SCAN. DD-r²SCAN is a dielectric-dependent global hybrid on r²SCAN, whose 22.0% of exact exchange is the inverse of r²SCAN's optical permittivity. Each relaxed cell was searched for lower electronic states, with an open shell's net spin held. A strained one starts from the unstrained structure and magnetic order, so another form may come lower under strain. Dipoles come from the stress less the perfect supercell's, averaged over the defect's own symmetry. Charged formation energies have Kumagai and Oba's correction, with r²SCAN's static permittivity and its slope in the strain. Their dipoles take the band edge's own slope, in place of the program's estimated offset.", "known_error": "Against measurements, and as a share of their mean size, HSE06 missed the volumes of 12 dopants in Si, Ge, GaAs and diamond by 20% on average, the pressure shifts of 16 levels in Si, Ge, GaAs and InP by 19%, and the traceless dipoles of 6 defects in Si and diamond by 26%, with every clear sign right. Most of those levels' shifts are largely the band's own. No other host was checked, and so no oxide or nitride.", "definitions": "Strain and stress are positive in tension. The conventional cell's a lies along x and its b in the plane of x and y, and tensors are listed as xx, yy, zz, yz, xz and xy. The elastic dipole is minus the formation energy's slope in the strain, with the atoms' chemical potentials fixed. The relaxation volume is that energy's slope in the pressure, where 1 Å³ is 6.24 meV/GPa. It's the crystal's change of volume at a fixed number of sites. An atom's listed neighbours are only its nearest, and may leave out bonds that are over about a tenth longer. So these volumes and the series leave out the new site that a vacancy's atom may take elsewhere, which its formation volume and enthalpy would include. A charged defect's values depend on where its electrons go, and have the Fermi level tied to the valence band's top unless they name the conduction band. Where a strain splits either edge, dipoles and slopes take its mean, while the series takes the highest valence state and the lowest conduction one. Under biaxial strain the crystal is a film on the named plane with a free face, and under uniaxial stress a bar along the named direction with free sides, both by linear elasticity. The values hold only for the printed form and its copies under the host's symmetry. Any form on an unlike site or along an unlike bond wasn't strained, though it can lie close in energy and have slopes of the other sign.", "notes": ["By the search it can also take the charge -2 and +2, at which it wasn't strained.", "All the methods share a supercell and k-point that needn't have the host's symmetry. Where an unpaired electron has nearly equal orbitals to choose from, that can pick one or turn the dipole."], "host_crystal": {"space_group": "P2_1/c", "a_b_c_Å": {"HSE06": [5.127, 5.174, 5.302], "DD-r²SCAN": [5.102, 5.164, 5.274], "r²SCAN": [5.113, 5.182, 5.295]}, "β_in_HSE06_degrees": 99.6, "volume_per_atom_Å3": {"HSE06": 11.56, "DD-r²SCAN": 11.42, "r²SCAN": 11.53}, "bulk_modulus_GPa": {"HSE06": 209, "DD-r²SCAN": 202, "r²SCAN": 195}, "elastic_constants_in_HSE06_GPa": {"C11": 358, "C12": 180, "C13": 107, "C15": 45, "C22": 421, "C23": 174, "C25": -9, "C33": 305, "C35": 2, "C44": 97, "C46": -11, "C55": 101, "C66": 141}, "band_gap_eV": {"HSE06": 5.72, "DD-r²SCAN": 6.59, "r²SCAN": 4.59}, "gap_under_pressure_meV_per_GPa": {"HSE06": 0.4, "DD-r²SCAN": 7.8, "r²SCAN": 5.4}, "dipole_to_add_per_unit_charge_for_the_conduction_band_in_HSE06_eV": [0.9, 1.7, -2.1, 0.0, -2.7, 0.0]}, "states": [{"charge": 1, "net_spin_μB": 0, "structure_in_HSE06": {"point_group_within_0.1_Å": "1", "in_words": "One La has 6 O at 2.21 to 2.45 Å, and lies 0.24 Å from a site of Hf, which in the perfect crystal has 7 neighbours at a mean 2.15 Å. A site of O, which in the perfect crystal has 3 neighbours at a mean 2.08 Å, is empty, with 1 La at 1.85 Å and 2 Hf at 2.27 to 2.38 Å from its middle. The host's other largest moves are O by 0.47 Å and O by 0.40 Å.", "nearest_atoms_Å": ["La 0.78 0.46 0.18", "O -2.71 -0.88 -0.96", "O -0.31 2.25 0.88", "Hf -2.08 -2.14 0.62", "O 1.77 -0.99 1.63", "O 0.09 1.28 -1.92", "O -1.04 -1.02 2.08", "Hf -1.59 0.30 -2.29", "O 2.15 -1.04 -1.14", "O 2.09 1.69 1.81", "O 2.53 1.75 -0.94"]}, "Bader_charges_and_volumes_in_HSE06": "La +2.18 e and 17.9 Å³; the perfect host's Hf +2.77 e and 9.8 Å³; the perfect host's O -1.39 e and 12.5 Å³", "elastic_dipole_eV": {"HSE06": [9.6, 15.4, 12.0, 0.0, 3.2, -3.1], "DD-r²SCAN": [8.7, 15.9, 10.3, 0.1, 3.9, -3.2], "r²SCAN": [8.6, 15.3, 10.1, 0.1, 3.6, -3.0]}, "relaxation_volume_Å3": {"HSE06": 8.4, "DD-r²SCAN": 7.1, "r²SCAN": 7.4}, "relaxation_volume_with_the_Fermi_level_at_the_conduction_band_Å3": {"HSE06": 8.4, "DD-r²SCAN": 8.3, "r²SCAN": 8.3}, "slopes_of_the_formation_energy": {"meV_per_%_of_biaxial_strain": {"(0 0 1)": {"HSE06": -130, "DD-r²SCAN": -137, "r²SCAN": -132}}, "meV_per_%_of_strain_under_uniaxial_stress": {"[1 0 0]": {"HSE06": -7, "DD-r²SCAN": 4, "r²SCAN": 2}}}}, {"charge": 0, "net_spin_μB": 1, "structure_in_HSE06": {"point_group_within_0.04_Å": "1", "in_words": "One La has 6 O at 2.23 to 2.49 Å, and lies 0.27 Å from a site of Hf, which in the perfect crystal has 7 neighbours at a mean 2.15 Å. A site of O, which in the perfect crystal has 3 neighbours at a mean 2.08 Å, is empty, with 1 La at 1.81 Å and 2 Hf at 2.13 to 2.27 Å from its middle. The host's other largest moves are O by 0.34 Å. The largest moments, in μB, are 0.26 on Hf, 0.25 on Hf and 0.23 on La.", "nearest_atoms_Å": ["La 0.77 0.45 0.17", "Hf -2.02 -2.02 0.53", "O -0.28 2.29 0.88", "Hf -1.58 0.23 -2.19", "O 1.78 -0.99 1.65", "O 0.12 1.28 -1.93", "O 2.17 -1.04 -1.14", "O 2.12 1.71 1.84", "O -1.05 -1.09 2.19", "O 2.56 1.76 -0.94"]}, "Bader_charges_and_volumes_in_HSE06": "La +2.05 e and 18.2 Å³", "elastic_dipole_eV": {"HSE06": [12.3, 12.8, 9.4, 1.9, 3.7, -4.6], "DD-r²SCAN": [12.4, 13.3, 9.1, 2.2, 4.3, -4.9], "r²SCAN": [12.0, 12.7, 8.8, 2.1, 4.1, -4.6]}, "relaxation_volume_Å3": {"HSE06": 7.9, "DD-r²SCAN": 7.7, "r²SCAN": 7.8}, "slopes_of_the_formation_energy": {"meV_per_%_of_biaxial_strain": {"(0 0 1)": {"HSE06": -151, "DD-r²SCAN": -158, "r²SCAN": -151}}, "meV_per_%_of_strain_under_uniaxial_stress": {"[1 0 0]": {"HSE06": -44, "DD-r²SCAN": -43, "r²SCAN": -42}}}}, {"charge": -1, "net_spin_μB": 0, "structure_in_HSE06": {"point_group_within_0.1_Å": "1", "in_words": "One La has 6 O at 2.24 to 2.52 Å, and lies 0.28 Å from a site of Hf, which in the perfect crystal has 7 neighbours at a mean 2.15 Å. A site of O, which in the perfect crystal has 3 neighbours at a mean 2.08 Å, is empty, with 1 La at 1.80 Å, 1 Hf at 1.97 Å and 1 Hf at 2.19 Å from its middle.", "nearest_atoms_Å": ["La 0.76 0.45 0.18", "Hf -1.94 -1.90 0.44", "Hf -1.55 0.18 -2.13", "O -0.26 2.32 0.87", "O 1.79 -0.99 1.66", "O 0.13 1.29 -1.93", "O 2.18 -1.04 -1.14", "O 2.58 1.78 -0.95", "O 2.14 1.73 1.85"]}, "Bader_charges_and_volumes_in_HSE06": "La +2.02 e and 17.8 Å³", "elastic_dipole_eV": {"HSE06": [16.9, 13.4, 9.6, 2.5, 4.0, -5.0], "DD-r²SCAN": [18.0, 14.0, 10.7, 2.8, 4.4, -5.3], "r²SCAN": [17.1, 13.4, 9.9, 2.6, 4.4, -5.0]}, "relaxation_volume_Å3": {"HSE06": 9.5, "DD-r²SCAN": 10.2, "r²SCAN": 9.9}, "relaxation_volume_with_the_Fermi_level_at_the_conduction_band_Å3": {"HSE06": 9.4, "DD-r²SCAN": 9.0, "r²SCAN": 9.0}, "slopes_of_the_formation_energy": {"meV_per_%_of_biaxial_strain": {"(0 0 1)": {"HSE06": -202, "DD-r²SCAN": -205, "r²SCAN": -197}}, "meV_per_%_of_strain_under_uniaxial_stress": {"[1 0 0]": {"HSE06": -86, "DD-r²SCAN": -94, "r²SCAN": -87}}}}], "levels": [{"transition": "(+1/0)", "above_the_valence_band_eV": {"HSE06": 3.95, "DD-r²SCAN": 4.36, "r²SCAN": 3.16}, "growth_of_its_distance_from_the_valence_band_meV_per_GPa": {"HSE06": -3, "DD-r²SCAN": 4, "r²SCAN": 2}, "growth_of_its_distance_from_the_conduction_band_meV_per_GPa": {"HSE06": 3, "DD-r²SCAN": 4, "r²SCAN": 3}}, {"transition": "(0/-1)", "above_the_valence_band_eV": {"HSE06": 4.6, "DD-r²SCAN": 5.14, "r²SCAN": 3.88}, "growth_of_its_distance_from_the_valence_band_meV_per_GPa": {"HSE06": 10, "DD-r²SCAN": 16, "r²SCAN": 13}, "growth_of_its_distance_from_the_conduction_band_meV_per_GPa": {"HSE06": -9, "DD-r²SCAN": -8, "r²SCAN": -8}}], "agreement_of_the_methods": "Each of the defect's volumes and slopes has 3 methods. Of the 13 that aren't close to zero, they agree on every sign, and their range is a median 6% of the largest size. They agree on the order of the charges' volumes.", "series_in_HSE06": {"hydrostatic_pressure": {"volume_change_%": [-1.5, 0.0, 1.5], "pressure_GPa": [3.05, 0.0, -3.16], "band_gap_eV": [5.732, 5.718, 5.723], "charge_+1": {"change_in_formation_energy_meV": [145, 0, -177], "the_same_at_the_conduction_band_meV": [159, 0, -173], "mean_distance_from_La_to_its_6_nearest_O_Å": [2.354, 2.356, 2.359], "mean_distance_from_an_empty_site_of_O_to_its_neighbours_Å": [2.145, 2.167, 2.191]}, "charge_0": {"change_in_formation_energy_meV": [147, 0, -161], "mean_distance_from_La_to_its_6_nearest_O_Å": [2.375, 2.38, 2.385], "mean_distance_from_an_empty_site_of_O_to_its_neighbours_Å": [2.055, 2.073, 2.095]}, "charge_-1": {"change_in_formation_energy_meV": [188, 0, -184], "mean_distance_from_La_to_its_4_nearest_O_Å": [2.327, 2.335, 2.346], "mean_distance_from_an_empty_site_of_O_to_its_neighbours_Å": [1.978, 1.989, 2.003]}, "(+1/0)_above_the_valence_band_eV": [3.954, 3.952, 3.968], "(0/-1)_above_the_valence_band_eV": [4.636, 4.596, 4.573]}, "biaxial_strain_on_(0 0 1)": {"strain_%": [-2.0, -1.0, 0.0, 1.0, 2.0], "stress_GPa": [-8.91, -4.41, 0.0, 4.24, 8.28], "volume_change_per_unit_strain": 1.08, "band_gap_eV": [5.882, 5.782, 5.718, 5.67, 5.63], "rise_of_the_valence_top_beyond_its_mean_slope_meV": [-37, -8, 0, -7, -28], "charge_+1": {"change_in_formation_energy_meV": [195, 114, 0, -142, -306], "the_same_at_the_conduction_band_meV": [359, 178, 0, -190, -395], "mean_distance_from_La_to_its_6_nearest_O_Å": [2.35, 2.353, 2.356, 2.36, 2.363], "mean_distance_from_an_empty_site_of_O_to_its_neighbours_Å": [2.132, 2.148, 2.167, 2.186, 2.206]}, "charge_0": {"change_in_formation_energy_meV": [281, 146, 0, -157, -323], "mean_distance_from_La_to_its_6_nearest_O_Å": [2.372, 2.376, 2.38, 2.384, 2.389], "mean_distance_from_an_empty_site_of_O_to_its_neighbours_Å": [2.039, 2.055, 2.073, 2.093, 2.112]}, "charge_-1": {"change_in_formation_energy_meV": [413, 204, 0, -202, -403], "mean_distance_from_La_to_its_4_nearest_O_Å": [2.314, 2.324, 2.335, 2.347, 2.359], "mean_distance_from_an_empty_site_of_O_to_its_neighbours_Å": [1.962, 1.975, 1.989, 2.004, 2.018]}, "(+1/0)_above_the_valence_band_eV": [4.038, 3.983, 3.952, 3.936, 3.935], "(0/-1)_above_the_valence_band_eV": [4.727, 4.653, 4.596, 4.55, 4.515]}, "uniaxial_stress_along_[1 0 0]": {"strain_%": [-1.0, 0.0, 1.0], "stress_GPa": [-2.48, 0.0, 2.59], "volume_change_per_unit_strain": 0.49, "band_gap_eV": [5.737, 5.718, 5.7], "charge_+1": {"change_in_formation_energy_meV": [-1, 0, -14], "the_same_at_the_conduction_band_meV": [18, 0, -32], "mean_distance_from_La_to_its_6_nearest_O_Å": [2.358, 2.356, 2.355], "mean_distance_from_an_empty_site_of_O_to_its_neighbours_Å": [2.162, 2.167, 2.173]}, "charge_0": {"change_in_formation_energy_meV": [39, 0, -49], "mean_distance_from_La_to_its_6_nearest_O_Å": [2.379, 2.38, 2.38], "mean_distance_from_an_empty_site_of_O_to_its_neighbours_Å": [2.072, 2.073, 2.077]}, "charge_-1": {"change_in_formation_energy_meV": [82, 0, -90], "mean_distance_from_La_to_its_4_nearest_O_Å": [2.335, 2.335, 2.336], "mean_distance_from_an_empty_site_of_O_to_its_neighbours_Å": [1.99, 1.989, 1.989]}, "(+1/0)_above_the_valence_band_eV": [3.992, 3.952, 3.916], "(0/-1)_above_the_valence_band_eV": [4.639, 4.596, 4.554]}}, "run_times": ["HSE06 relaxation and search for lower states of the perfect supercell, in the DFT code (144 atoms): 42 s on one H200.", "HSE06 relaxation and search for lower states, in the DFT code, 3 runs (143 atoms): 40 to 49 s each on one H100.", "HSE06 relaxations and searches for lower states under strain of the perfect supercell, in the DFT code, 2 runs (144 atoms): 76 to 92 s each on one H200.", "HSE06 relaxations and searches for lower states under strain of the perfect supercell, in the DFT code (144 atoms): 138 s on one H100.", "HSE06 relaxations and searches for lower states under strain, in the DFT code, 3 runs (143 atoms): 248 to 400 s each on one H100.", "DD-r²SCAN relaxation and search for lower states of the perfect supercell, in the DFT code (144 atoms): 56 s on one H200.", "DD-r²SCAN relaxation and search for lower states, in the DFT code, 3 runs (143 atoms): 56 to 90 s each on one H100.", "r²SCAN relaxation and search for lower states of the perfect supercell, in the DFT code (144 atoms): 178 s on 16 vCPUs (AMD EPYC).", "r²SCAN relaxation and search for lower states, in the DFT code, 3 runs (143 atoms): 469 to 628 s each on 16 vCPUs (AMD EPYC 9755, Intel Xeon)."]}